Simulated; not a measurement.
{"series": "Adsorption of the compounds MCl4 on TiN(111), with a full layer of O in the places of the next N, and H on one O in three, beyond DFT", "what_changes": "the central atom M", "about": "These values are gathered from the members' own records, and the series may have further members that aren't given here. A pair of members is compared in the methods that have both. The methods disagree on it if two put it in opposite orders, each by more than any stated margin, and it's otherwise too close to tell if one is within that margin. Signs are counted likewise. A percentage is null where the mean size is within the margin. Agreement between methods doesn't show that they're right.", "quantities": [{"quantity": "adsorption energy, in eV", "methods_and_checks": ["Plane-wave PAW DFT, with one adsorbate in a periodic slab's cell. A learned potential proposed the poses, r²SCAN+rVV10 relaxed the best, and the other functionals took its lowest structure, which they relaxed again on metals and left as it was elsewhere, so another form may be lower in them. Each value is for the lowest structure found in which the adsorbate stays whole, counted from the clean slab and the free adsorbate, and is negative for binding. A member that reacted in every start, or in effect in its lowest structure, is missing. Reactions weren't searched for and no barrier was calculated, so a member with no remark on a lower product may be only metastable too. Members can also differ in their cell, as each one's coverage shows, and unlike surfaces in their slab's thickness and in how fully they're ended. The methods beyond DFT are single points on r²SCAN+rVV10's structures. The RPA takes the whole slab and PBEsol's orbitals, and rSE adds renormalised single excitations. A CCSD(T)-corrected value is RPA+rSE's on the slab, or failing that r²SCAN+rVV10's, plus CCSD(T)'s difference from it on a capped cluster."], "members": [{"member": "SiCl4", "note": "1.1 per nm²; no bond to the surface; in r²SCAN+rVV10 its class is unchecked against measurements; in RPA its class is unchecked against measurements", "RPA": -0.44, "r²SCAN+rVV10": -0.52, "rev-vdW-DF2": -0.46, "vdW-DF2": -0.49}, {"member": "TiCl4", "note": "1.1 per nm²; Ti bonded to the surface's O at 1.90 Å, hydrogen-bonded; in r²SCAN+rVV10 its class is unchecked against measurements; in RPA its class is unchecked against measurements", "RPA": -0.66, "r²SCAN+rVV10": -0.91, "rev-vdW-DF2": -0.73, "vdW-DF2": -0.48}, {"member": "HfCl4", "note": "1.1 per nm²; Hf bonded to the surface's O at 2.02 Å, hydrogen-bonded; in r²SCAN+rVV10 its class is unchecked against measurements; in RPA its class is unchecked against measurements", "RPA": -1.15, "r²SCAN+rVV10": -1.36, "rev-vdW-DF2": -1.14, "vdW-DF2": -0.91}], "agreement": {"margin": 0.05, "all methods": {"on_each_member's_sign": {"agree": 3, "disagree": 0}, "on_each_pair's_order": {"agree": 2, "disagree": 0, "too_close_to_tell": 1}}, "r²SCAN+rVV10 against RPA": {"on_each_member's_sign": {"agree": 3, "disagree": 0}, "on_each_pair's_order": {"agree": 3, "disagree": 0}, "mean_difference": -0.18, "mean_absolute_difference_as_percent_of_the_mean_size": 24.0, "mean_absolute_difference_in_changes_between_members_as_percent_of_their_mean_size": 23.9}, "rev-vdW-DF2 against RPA": {"on_each_member's_sign": {"agree": 3, "disagree": 0}, "on_each_pair's_order": {"agree": 3, "disagree": 0}, "mean_difference": -0.0267, "mean_absolute_difference_as_percent_of_the_mean_size": 4.4, "mean_absolute_difference_in_changes_between_members_as_percent_of_their_mean_size": 11.3}, "vdW-DF2 against RPA": {"on_each_member's_sign": {"agree": 3, "disagree": 0}, "on_each_pair's_order": {"agree": 2, "disagree": 0, "too_close_to_tell": 1}, "mean_difference": 0.123, "mean_absolute_difference_as_percent_of_the_mean_size": 20.9, "mean_absolute_difference_in_changes_between_members_as_percent_of_their_mean_size": 40.8}}}]}